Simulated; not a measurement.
{"formula": "Rb2Te2O7", "space_group": "Pbam", "property": "band gap", "method": {"name": "HSE06, without phonons or spin–orbit coupling, but for the values that name the coupling", "program": "dft", "known_error": "In our tests on 150 semiconductors to which it gave 1 to 4 eV, HSE06 missed the measured gap by 0.3 eV on average, and was up to about 1 eV too narrow in ionic ones."}, "notes": ["The change that spin–orbit coupling makes to the gap is from HSE06 made self-consistent with it.", "Coordinates of k are in the reciprocal axes of the conventional cell."], "structure": {"cell": {"a": 6.265, "b": 14.069, "c": 3.852}, "sites": [["Rb", "4g", 0.1433, 0.1801, 0], ["Te", "4h", 0.2148, 0.447, 0.5], ["O", "2b", 0, 0, 0.5], ["O", "4g", 0.2242, 0.4568, 0], ["O", "4h", 0.0982, 0.5772, 0.5], ["O", "4h", 0.2109, 0.822, 0.5]], "relaxed_in": "r²SCAN", "starting_structure": "a guess, made by putting other elements into another crystal's structure, and relaxing or resizing it with learned potentials"}, "values": {"band_gap_eV": 2.62, "gap_type": "indirect", "valence_top_at": "zone-boundary point k = (0.5, 0.5, 0.5)", "conduction_bottom_at": "Γ", "least_direct_gap_eV": 3.19, "least_direct_gap_at": "Γ", "band_gap_with_spin_orbit_eV": 2.62, "least_direct_gap_with_spin_orbit_eV": 3.2}, "ground_state": {"method": "r²SCAN", "program": "dft", "energy_above_hull_meV_per_atom": 0, "band_gap_eV": 1.55, "band_gap_with_spin_orbit_eV": 1.56, "magnetic_order": "none"}, "run_times": {"this_property": ["HSE06 single point with band energies, 2 runs (22 atoms): 13 s (18 k-points, bands at 1 k-point) and 27 s (24 k-points, bands at 3 k-points) on 16 vCPUs (Intel Xeon).", "HSE06+SOC single point with band energies (22 atoms, 18 k-points, bands at 1 k-point): 59 s on 32 vCPUs (Intel Xeon).", "Together these used 42 vCPU-minutes."]}}